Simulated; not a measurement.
{"material": "P6₃/mmc Ti₃SiC₂(0001) on P-4m2 AlInP₂(112) [zincblende (110)]", "family": "metals on semiconductors and insulators", "design": {"substrate": "AlInP2", "film": "Ti3SiC2", "fit": 1}, "method": "One abrupt interface between two stoichiometric slabs in vacuum, at 0 K, with the film strained to the substrate. Indices are on the axes of each space group's standard setting. Each crystal was relaxed beforehand in r²SCAN+rVV10 in VASP. The learned potential PET-MAD ranked its faces and endings, and with D3 chose the arrangement, and but for magnetic metals and some other magnets set the film's thinning and inner displacements and each slab's far face, which DFT holds as they are. r²SCAN+rVV10 in our DFT code (PAW, 480 eV, dipole correction) relaxed up to 6 Å on each side of the interface, and the same atoms of each slab alone, for up to three pairs of endings. The values are those of the pair with the highest work of separation less the cost of its two cuts, which is the potential's less what the bare slabs gain in DFT. Band edges are those of the unstrained bulk crystals in HSE06, plus any spin–orbit shift from r²SCAN in VASP, lined up by the atoms' potentials in each slab's middle, and followed to the interface along any field there.", "check_against_measurements": {"summary": "The barriers were compared with published measurements on 249 pairs, whatever face was measured and with a pair's two barriers related by its measured gap, and were 0.45 eV off for electrons and 0.53 for holes (root mean square), with the largest misses on wide gaps. Their differences between two substrates under one metal beat predicting none, though for electrons only narrowly without the gaps of over 5 eV, but those between two metals on one substrate didn't: they were 0.44 eV off against 0.38, though 70% of those measured at 0.2 eV or more had the right sign. The works were compared with those of 62 pairs, mostly from liquid drops on ceramics or glass and then raised by 28% (the median by which the solid metals' calculated surface energies exceed their liquids' measured surface tensions), and were 0.76 J/m² too high on average, most of all on nitrides, SiC and diamond, and their differences were worse than predicting none (1.04 against 0.54 J/m²). The dipole is unchecked. Where two metals' barriers were calculated to differ by 0.65 eV or more, the measured difference was typically a third of that, so a ranking of metals is the calculation's, and may not hold in real contacts. The 25 electron barriers that were calculated at 0.6 eV or less, with 1.5 eV or more for holes, were 0.5 eV too low on average. About a fifth of the library was added after this comparison: most of its magnets, ordered alloys and semimetals, every crystal of over 24 atoms, and those with Pr, Nd or a noble gas. Eleven electron barriers with those metals, seven of them Cr's, were then 0.77 eV off, or 0.43 without Cr on BN, which was 2.2 eV too low. Three more were stopped unfinished.", "properties": {"electron barrier": {"bar": "missed, with an error in a change of substrate of 0.63 eV, against a bar of 0.40 and 1.31 for predicting no change", "least_change_taken_as_resolved": "0.65 eV"}, "hole barrier": {"bar": "missed, with an error in a change of substrate of 0.80 eV, against a bar of 0.40 and 1.71 for predicting no change", "least_change_taken_as_resolved": "0.8 eV"}}, "failed": {"a barrier's change between two metals on one substrate": "an error of 0.44 eV, against a bar of 0.40 and 0.38 for predicting no change", "work of separation": "an error in a change of 1.04 J/m², against a bar of 0.45 and 0.54 for predicting no change"}}, "known_limit": "Against measurements of liquid metals on crystals with a gap, this method's works of separation did worse than predicting no change. They are those of ideal, clean faces, and can be many times the measured ones, above all on diamond, SiC and nitrides.", "warnings": ["AlInP₂ is a small ordered cell, which stands for a crystal whose mixed atoms are usually disordered. Its gap and band edges may differ from a random one's by a few tenths of an eV.", "Nothing tests how far the two crystals would react in time, or whether this interface could be grown. Other faces, endings or oxygen contents can give very different values."], "substrate": {"formula": "AlInP2", "space_group": "P-4m2", "lattice_lengths_A": [4.0, 4.0, 5.688], "face": "(112)", "cells_in_the_ending": 1, "outer_planes_before_relaxing": "AlInP₂, AlInP₂ at 2.1 Å", "on_the_relaxed_bare_face": "each element's outermost atom lies at a depth of 0.0 Å for P, 0.7 Å for In and 0.7 Å for Al", "hse06_gap_eV": 2.19, "r2scan_rvv10_gap_without_spin_orbit_coupling_eV": 1.84, "spin_orbit_coupling_included": true, "bare_ionisation_energy_eV": 5.84, "bare_electron_affinity_eV": 3.65}, "film": {"formula": "Ti3SiC2", "space_group": "P6_3/mmc", "lattice_lengths_A": [3.066, 3.066, 17.651], "face": "(0001)", "cells_in_the_ending": 1, "outer_planes_before_relaxing": "Ti, C at 1.1 Å, Ti at 2.4 Å", "on_the_relaxed_bare_face": "each element's outermost atom lies at a depth of 0.0 Å for Ti, 1.0 Å for C and 6.7 Å for Si", "note": "The lattice lengths are the unstrained crystal's, and the bare levels the strained film's.", "bare_work_function_eV": 4.8}, "fit": "11 cells of Ti₃SiC₂(0001) on 2 of AlInP₂(112), with [5-4-10] along [11-1], in 90.7 Å² and 204 atoms; the film is strained by +3.9% and −2.4% in the plane and −0.5% along its normal", "values": {"electron_barrier_eV": 0.82, "hole_barrier_eV": 1.37, "work_of_separation_J_per_m2": 3.03, "shortest_distance_across_A": 2.48, "interface_dipole_eV": 0.32}, "standard_errors": {}, "definitions": {"electron_barrier_eV": "The substrate's conduction edge less the Fermi level.", "hole_barrier_eV": "The Fermi level less the substrate's valence edge.", "work_of_separation_J_per_m2": "The energy to part the interface into two relaxed slabs, with the film still strained.", "shortest_distance_across_A": "The shortest distance between an atom of the substrate and one of the film.", "interface_dipole_eV": "How far joining raises the film's levels against the substrate's, from where a common vacuum level puts them."}, "search": ["the learned potential PET-MAD, with D3's dispersion, relaxed 64 placings of 2 pairs of endings, and has a work of separation of 3.15 J/m² for this one", "AlInP₂ ends, before relaxing and in one cell of its face, in AlInP₂, AlInP₂ at 2.1 Å", "Ti₃SiC₂ ends, before relaxing and in one cell of its face, in Ti, C at 1.1 Å, Ti at 2.4 Å", "AlInP₂'s indices are on its ordered cell's axes, and its (112) is the (110) face of its parent zincblende"], "other_endings": ["in the same DFT with Ti₃SiC₂ ending in Si, Ti at 2.0 Å, which ranks 1.16 J/m² behind: electron barrier 0.89 eV, hole barrier 1.30 eV, dipole +0.29 eV and work of separation 1.58 J/m², with a bare work function of 4.84 eV for Ti₃SiC₂ and Si–P nearest across (its joined cell's furthest atom, of Si, moved 1.04 Å; less sure, for a rearranged bare slab)"], "bonding": "shortest distance across 2.48 Å (Ti–P, the film's atom first); contacts within 1.17 times their covalent radii and 0.7 Å of both atoms' shortest: Ti–P 13.2 per nm² at 2.48–2.93 Å, Ti–Al 6.6 per nm² at 2.65–3.02 Å, Ti–In 6.6 per nm² at 2.72–3.18 Å", "structure": {"cell_A": [[0.0, 8.022, 0.0], [-11.313, 0.0, 0.0], [0.0, 0.0, 48.0]], "symbols": "P In Al P P In Al P P In Al P P In Al P P In Al P P In Al P P In Al P P In Al P P In Al P P In Al P P In Al P P In Al P P In Al P P In Al P P In Al P P In Al P P In Al P P In Al P Si Ti C Ti C Ti Si Ti C Ti C Ti Si Ti C Ti C Ti Si Ti C Ti C Ti Si Ti C Ti C Ti Si Ti C Ti C Ti Si Ti C Ti C Ti Si Ti C Ti C Ti Si Ti C Ti C Ti Si Ti C Ti C Ti Si Ti C Ti C Ti Si Ti C Ti C Ti Si Ti C Ti C Ti Si Ti C Ti C Ti Si Ti C Ti C Ti Si Ti C Ti C Ti Si Ti C Ti C Ti Si Ti C Ti C Ti Si Ti C Ti C Ti Si Ti C Ti C Ti Si Ti C Ti C Ti Si Ti C Ti C Ti", "substrate_atoms": 72, "positions_from_the_learned_potential_A": [[-1.48, 5.84, 6.92], [-6.05, 7.99, 7.6], [-0.42, 3.91, 7.65], [-1.68, 2.04, 7.09], [-4.26, 3.85, 9.12], [-2.83, 5.94, 9.1], [-2.84, 1.95, 9.15], [-4.23, 0.02, 9.32], [-1.43, 1.86, 11.1], [-5.68, 3.96, 11.24], [-5.67, 7.96, 11.23], [-1.46, 6.05, 11.27], [-4.24, 7.88, 13.12], [-2.83, 1.95, 13.21], [-2.83, 5.96, 13.21], [-4.24, 4.05, 13.3], [-1.41, 5.88, 15.13], [-5.66, 7.98, 15.22], [-5.66, 3.97, 15.22], [-1.41, 2.05, 15.31], [-4.24, 3.89, 17.13], [-2.83, 5.98, 17.22], [-2.83, 1.97, 17.22], [-4.24, 0.06, 17.31], [-1.36, 1.93, 19.13], [-5.69, 3.9, 19.18], [-5.77, 7.99, 19.13], [-1.36, 6.08, 19.34], [-4.26, 7.95, 20.9], [-2.72, 1.93, 21.24], [-2.9, 6.03, 21.14], [-4.17, 4.05, 21.17], [-2.28, 5.88, 23.42], [-5.16, 0.3, 23.15], [-5.34, 4.44, 23.17], [-1.31, 1.57, 23.4], [-7.13, 5.84, 6.92], [-0.39, 7.99, 7.6], [-6.08, 3.91, 7.65], [-7.33, 2.04, 7.09], [-9.92, 3.85, 9.12], [-8.49, 5.94, 9.1], [-8.5, 1.95, 9.15], [-9.89, 0.02, 9.32], [-7.09, 1.86, 11.1], [-0.03, 3.96, 11.24], [-0.02, 7.96, 11.23], [-7.11, 6.05, 11.27], [-9.9, 7.88, 13.12], [-8.48, 1.95, 13.21], [-8.48, 5.96, 13.21], [-9.9, 4.05, 13.3], [-7.07, 5.88, 15.13], [-0.0, 7.98, 15.22], [-0.0, 3.97, 15.22], [-7.07, 2.05, 15.31], [-9.9, 3.89, 17.13], [-8.48, 5.98, 17.22], [-8.48, 1.97, 17.22], [-9.9, 0.06, 17.31], [-7.19, 1.87, 19.22], [-11.22, 4.0, 19.28], [-0.0, 8.02, 19.18], [-7.08, 6.01, 19.36], [-9.86, 7.88, 21.05], [-8.49, 2.0, 21.45], [-8.44, 6.01, 21.33], [-9.97, 4.1, 21.53], [-7.26, 6.23, 23.41], [-11.02, 7.26, 23.16], [-0.38, 4.05, 23.28], [-6.85, 2.52, 23.42], [-8.63, 4.85, 41.08], [-8.97, 6.57, 38.92], [-10.34, 5.36, 37.82], [-8.62, 4.88, 36.54], [-8.97, 6.58, 35.26], [-10.33, 5.37, 34.16], [-8.61, 4.92, 32.14], [-10.34, 5.37, 30.13], [-8.97, 6.58, 29.04], [-8.61, 4.87, 27.76], [-10.31, 5.36, 26.48], [-8.94, 6.55, 25.4], [-10.68, 7.04, 41.08], [-11.02, 0.74, 38.92], [-1.08, 7.55, 37.82], [-10.68, 7.06, 36.54], [-11.02, 0.75, 35.26], [-1.08, 7.56, 34.16], [-10.67, 7.11, 32.14], [-1.08, 7.56, 30.13], [-11.03, 0.74, 29.04], [-10.68, 7.07, 27.75], [-1.1, 7.56, 26.44], [-11.07, 0.76, 25.46], [-9.66, 1.94, 41.08], [-10.0, 3.65, 38.92], [-0.05, 2.44, 37.82], [-9.65, 1.96, 36.54], [-9.99, 3.66, 35.26], [-0.05, 2.45, 34.16], [-9.64, 2.01, 32.14], [-0.05, 2.45, 30.13], [-9.99, 3.66, 29.05], [-9.65, 1.95, 27.76], [-0.05, 2.46, 26.51], [-10.02, 3.67, 25.49], [-2.46, 6.31, 41.08], [-2.8, 0.01, 38.92], [-4.17, 6.82, 37.82], [-2.45, 6.33, 36.54], [-2.8, 0.02, 35.26], [-4.16, 6.83, 34.16], [-2.44, 6.38, 32.14], [-4.17, 6.83, 30.13], [-2.8, 0.02, 29.03], [-2.45, 6.35, 27.74], [-4.14, 6.81, 26.43], [-2.77, 0.02, 25.29], [-1.43, 1.21, 41.08], [-1.77, 2.92, 38.92], [-3.14, 1.71, 37.82], [-1.42, 1.23, 36.54], [-1.77, 2.93, 35.26], [-3.14, 1.73, 34.16], [-1.41, 1.28, 32.14], [-3.14, 1.73, 30.13], [-1.77, 2.93, 29.04], [-1.45, 1.23, 27.76], [-3.16, 1.7, 26.4], [-1.74, 2.92, 25.44], [-0.4, 4.13, 41.08], [-0.74, 5.84, 38.92], [-2.11, 4.63, 37.82], [-0.4, 4.15, 36.54], [-0.74, 5.85, 35.26], [-2.11, 4.64, 34.16], [-0.38, 4.19, 32.14], [-2.11, 4.64, 30.13], [-0.74, 5.86, 29.04], [-0.4, 4.16, 27.78], [-2.1, 4.63, 26.5], [-0.73, 5.81, 25.4], [-5.54, 5.58, 41.08], [-5.88, 7.3, 38.92], [-7.25, 6.09, 37.82], [-5.54, 5.61, 36.54], [-5.88, 7.31, 35.26], [-7.25, 6.1, 34.16], [-5.52, 5.65, 32.14], [-7.25, 6.1, 30.13], [-5.88, 7.31, 29.04], [-5.53, 5.58, 27.77], [-7.27, 6.06, 26.54], [-5.92, 7.2, 25.49], [-4.51, 0.48, 41.08], [-4.85, 2.19, 38.92], [-6.22, 0.98, 37.82], [-4.51, 0.5, 36.54], [-4.85, 2.2, 35.26], [-6.22, 1.0, 34.16], [-4.5, 0.55, 32.14], [-6.22, 1.0, 30.13], [-4.85, 2.19, 29.04], [-4.5, 0.49, 27.73], [-6.23, 0.97, 26.46], [-4.92, 2.21, 25.37], [-3.49, 3.4, 41.08], [-3.82, 5.11, 38.92], [-5.2, 3.9, 37.82], [-3.48, 3.42, 36.54], [-3.82, 5.12, 35.26], [-5.19, 3.91, 34.16], [-3.47, 3.46, 32.14], [-5.19, 3.91, 30.13], [-3.82, 5.12, 29.04], [-3.5, 3.4, 27.74], [-5.21, 3.89, 26.48], [-3.78, 5.1, 25.42], [-7.6, 7.77, 41.08], [-7.94, 1.47, 38.92], [-9.31, 0.26, 37.82], [-7.6, 7.79, 36.54], [-7.94, 1.48, 35.26], [-9.31, 0.27, 34.16], [-7.58, 7.84, 32.14], [-9.31, 0.27, 30.13], [-7.94, 1.47, 29.04], [-7.61, 7.79, 27.76], [-9.31, 0.25, 26.43], [-7.9, 1.49, 25.42], [-6.57, 2.67, 41.08], [-6.91, 4.38, 38.92], [-8.28, 3.17, 37.82], [-6.57, 2.69, 36.54], [-6.91, 4.39, 35.26], [-8.28, 3.18, 34.16], [-6.55, 2.74, 32.14], [-8.28, 3.18, 30.13], [-6.91, 4.39, 29.05], [-6.55, 2.69, 27.76], [-8.26, 3.17, 26.46], [-6.9, 4.38, 25.36]], "relaxed_positions_A": [[-1.48, 5.84, 6.92], [-6.05, 7.99, 7.6], [-0.42, 3.91, 7.65], [-1.68, 2.04, 7.09], [-4.26, 3.85, 9.12], [-2.83, 5.94, 9.1], [-2.84, 1.95, 9.15], [-4.23, 0.02, 9.32], [-1.43, 1.86, 11.1], [-5.68, 3.96, 11.24], [-5.67, 7.96, 11.23], [-1.46, 6.05, 11.27], [-4.24, 7.88, 13.12], [-2.83, 1.95, 13.21], [-2.83, 5.96, 13.21], [-4.24, 4.05, 13.3], [-1.41, 5.88, 15.13], [-5.66, 7.98, 15.22], [-5.66, 3.97, 15.22], [-1.41, 2.05, 15.31], [-4.24, 3.89, 17.13], [-2.83, 5.98, 17.22], [-2.83, 1.97, 17.22], [-4.24, 0.06, 17.31], [-1.35, 1.92, 19.11], [-5.7, 3.9, 19.2], [-5.76, 8.01, 19.16], [-1.4, 6.1, 19.36], [-4.28, 7.95, 20.96], [-2.64, 1.86, 21.27], [-2.94, 6.0, 21.19], [-4.11, 3.97, 21.13], [-2.43, 5.85, 23.51], [-5.22, 0.36, 23.2], [-4.96, 4.06, 23.29], [-1.5, 1.39, 23.53], [-7.13, 5.84, 6.92], [-0.39, 7.99, 7.6], [-6.08, 3.91, 7.65], [-7.33, 2.04, 7.09], [-9.92, 3.85, 9.12], [-8.49, 5.94, 9.1], [-8.5, 1.95, 9.15], [-9.89, 0.02, 9.32], [-7.09, 1.86, 11.1], [-0.03, 3.96, 11.24], [-0.02, 7.96, 11.23], [-7.11, 6.05, 11.27], [-9.9, 7.88, 13.12], [-8.48, 1.95, 13.21], [-8.48, 5.96, 13.21], [-9.9, 4.05, 13.3], [-7.07, 5.88, 15.13], [0.0, 7.98, 15.22], [0.0, 3.97, 15.22], [-7.07, 2.05, 15.31], [-9.9, 3.89, 17.13], [-8.48, 5.98, 17.22], [-8.48, 1.97, 17.22], [-9.9, 0.06, 17.31], [-7.2, 1.88, 19.23], [-11.25, 4.02, 19.27], [-0.0, 8.01, 19.19], [-7.07, 6.03, 19.37], [-9.88, 7.94, 21.05], [-8.53, 2.06, 21.48], [-8.44, 6.09, 21.34], [-9.98, 4.18, 21.48], [-7.52, 6.5, 23.54], [-10.88, 7.36, 23.24], [-0.27, 4.35, 23.28], [-6.93, 2.63, 23.48], [-8.78, 4.88, 41.13], [-9.12, 6.6, 38.97], [-10.49, 5.39, 37.87], [-8.78, 4.9, 36.59], [-9.12, 6.6, 35.31], [-10.49, 5.4, 34.21], [-8.76, 4.95, 32.19], [-10.49, 5.4, 30.18], [-9.12, 6.6, 29.09], [-8.76, 4.9, 27.82], [-10.48, 5.38, 26.55], [-9.12, 6.58, 25.48], [-10.84, 7.07, 41.13], [-11.18, 0.76, 38.97], [-1.24, 7.57, 37.87], [-10.84, 7.09, 36.59], [-11.18, 0.77, 35.31], [-1.23, 7.58, 34.21], [-10.82, 7.14, 32.19], [-1.23, 7.58, 30.18], [-11.18, 0.77, 29.09], [-10.84, 7.1, 27.82], [-1.23, 7.6, 26.49], [-11.19, 0.82, 25.5], [-9.81, 1.96, 41.13], [-10.15, 3.68, 38.97], [-0.21, 2.47, 37.87], [-9.81, 1.98, 36.59], [-10.15, 3.69, 35.31], [-0.21, 2.48, 34.21], [-9.79, 2.03, 32.19], [-0.21, 2.48, 30.18], [-10.15, 3.68, 29.1], [-9.79, 1.98, 27.83], [-0.21, 2.5, 26.54], [-10.15, 3.68, 25.53], [-2.61, 6.34, 41.13], [-2.95, 0.03, 38.97], [-4.32, 6.84, 37.87], [-2.61, 6.36, 36.59], [-2.95, 0.04, 35.31], [-4.32, 6.86, 34.21], [-2.59, 6.41, 32.19], [-4.32, 6.86, 30.18], [-2.95, 0.04, 29.08], [-2.59, 6.37, 27.81], [-4.3, 6.85, 26.49], [-2.92, 0.04, 25.37], [-1.58, 1.23, 41.13], [-1.92, 2.95, 38.97], [-3.29, 1.74, 37.87], [-1.58, 1.25, 36.59], [-1.92, 2.96, 35.31], [-3.29, 1.75, 34.21], [-1.56, 1.3, 32.19], [-3.29, 1.75, 30.18], [-1.92, 2.96, 29.09], [-1.6, 1.26, 27.81], [-3.29, 1.75, 26.46], [-1.92, 2.97, 25.4], [-0.56, 4.15, 41.13], [-0.89, 5.87, 38.97], [-2.26, 4.66, 37.87], [-0.55, 4.17, 36.59], [-0.89, 5.88, 35.31], [-2.26, 4.67, 34.21], [-0.54, 4.22, 32.19], [-2.26, 4.67, 30.18], [-0.89, 5.88, 29.09], [-0.56, 4.18, 27.83], [-2.24, 4.68, 26.54], [-0.85, 5.85, 25.45], [-5.7, 5.61, 41.13], [-6.04, 7.32, 38.97], [-7.41, 6.11, 37.87], [-5.69, 5.63, 36.59], [-6.03, 7.33, 35.31], [-7.4, 6.13, 34.21], [-5.68, 5.68, 32.19], [-7.4, 6.13, 30.18], [-6.03, 7.33, 29.09], [-5.69, 5.62, 27.83], [-7.42, 6.09, 26.59], [-6.07, 7.23, 25.5], [-4.67, 0.5, 41.13], [-5.01, 2.22, 38.97], [-6.38, 1.01, 37.87], [-4.66, 0.53, 36.59], [-5.01, 2.23, 35.31], [-6.38, 1.02, 34.21], [-4.65, 0.57, 32.19], [-6.38, 1.02, 30.18], [-5.0, 2.22, 29.08], [-4.65, 0.52, 27.8], [-6.4, 0.99, 26.49], [-5.03, 2.23, 25.44], [-3.64, 3.42, 41.13], [-3.98, 5.14, 38.97], [-5.35, 3.93, 37.87], [-3.64, 3.44, 36.59], [-3.98, 5.15, 35.31], [-5.35, 3.94, 34.21], [-3.62, 3.49, 32.19], [-5.35, 3.94, 30.18], [-3.98, 5.14, 29.09], [-3.64, 3.44, 27.81], [-5.36, 3.92, 26.54], [-3.92, 5.13, 25.49], [-7.75, 7.8, 41.13], [-8.09, 1.49, 38.97], [-9.46, 0.28, 37.87], [-7.75, 7.82, 36.59], [-8.09, 1.5, 35.31], [-9.46, 0.29, 34.21], [-7.74, 7.87, 32.19], [-9.46, 0.29, 30.18], [-8.09, 1.5, 29.09], [-7.75, 7.81, 27.82], [-9.46, 0.28, 26.51], [-8.09, 1.5, 25.44], [-6.73, 2.69, 41.13], [-7.06, 4.41, 38.97], [-8.44, 3.2, 37.87], [-6.72, 2.71, 36.59], [-7.06, 4.42, 35.31], [-8.43, 3.21, 34.21], [-6.71, 2.76, 32.19], [-8.43, 3.21, 30.18], [-7.06, 4.41, 29.09], [-6.71, 2.71, 27.81], [-8.4, 3.2, 26.51], [-7.03, 4.43, 25.4]], "largest_force_eV_per_A": 0.066}, "run_times": ["structure search with the learned potential PET-MAD and D3 (204 atoms): 663 s on 16 vCPUs (AMD EPYC).", "r²SCAN+rVV10 potentials and edges of a bulk crystal in our DFT code (4 atoms): 5 s on 16 vCPUs (AMD EPYC).", "HSE06 band edges of a bulk crystal in our DFT code (4 atoms): 7 s on 16 vCPUs (AMD EPYC).", "r²SCAN+rVV10 relaxation of a slab in our DFT code, 5 runs (72 to 204 atoms): 35 to 1,853 s each on 16 vCPUs (AMD EPYC).", "r²SCAN+rVV10 single point of a slab in our DFT code, 2 runs (204 atoms): 267 to 328 s each on 60 vCPUs (Intel Xeon).", "r²SCAN+rVV10 single point of a slab in our DFT code, 3 runs (72 to 132 atoms): 59 to 417 s each on 16 vCPUs (AMD EPYC, Intel Xeon)."]}